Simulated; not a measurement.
{"series": "Ordered monolayers: R = pentafluorophenyl; bare Cu(111); 3.64 molecules per nm²", "what_changes": "the head", "about": "These values are gathered from the members' own records, and the series may have further members that aren't given here. A pair of members is compared in the methods that have both. The methods disagree on it if two put it in opposite orders, each by more than any stated margin, and it's otherwise too close to tell if one is within that margin. Signs are counted likewise. A percentage is null where the mean size is within the margin. Agreement between methods doesn't show that they're right.", "quantities": [{"quantity": "the energy of the equation, per molecule, in eV", "methods_and_checks": ["Plane-wave PAW DFT in VASP 6.6.1, at 0 K with no vibrations. rev-vdW-DF2 relaxed the structures, and r²SCAN+rVV10, optB88-vdW and BEEF-vdW are single points on those. These calculations missed our marks against measured monolayers, as their changes of work function are off by 69 to 87%, mostly too negative, and their energies are unchecked. A second, harder search of 55 random layers found a packing over 0.1 eV lower for 3 of them, by up to 0.3 eV (16%). It moved their changes of work function, which depend strongly on the packing, by about 0.14 eV (12%) on average, and by up to 1.6 eV."], "members": [{"member": "R–COOH → RCOO* + ½ H₂", "rev-vdW-DF2": -1.04, "r²SCAN+rVV10": -1.36, "optB88-vdW": -1.31, "BEEF-vdW": -0.81}, {"member": "R–PO(OH)₂ → RPO₃H* + ½ H₂", "rev-vdW-DF2": -1.7, "r²SCAN+rVV10": -2.07, "optB88-vdW": -2.03, "BEEF-vdW": -1.27}, {"member": "R–SH → RS* + ½ H₂", "rev-vdW-DF2": -1.27, "r²SCAN+rVV10": -1.67, "optB88-vdW": -1.42, "BEEF-vdW": -0.86}], "agreement": {"margin": 0.1, "all methods": {"on_each_member's_sign": {"agree": 3, "disagree": 0}, "on_each_pair's_order": {"agree": 2, "disagree": 0, "too_close_to_tell": 1}}, "r²SCAN+rVV10 against rev-vdW-DF2": {"on_each_member's_sign": {"agree": 3, "disagree": 0}, "on_each_pair's_order": {"agree": 3, "disagree": 0}, "mean_difference": -0.363, "mean_absolute_difference_as_percent_of_the_mean_size": 27.2, "mean_absolute_difference_in_changes_between_members_as_percent_of_their_mean_size": 12.1}, "optB88-vdW against rev-vdW-DF2": {"on_each_member's_sign": {"agree": 3, "disagree": 0}, "on_each_pair's_order": {"agree": 3, "disagree": 0}, "mean_difference": -0.25, "mean_absolute_difference_as_percent_of_the_mean_size": 18.7, "mean_absolute_difference_in_changes_between_members_as_percent_of_their_mean_size": 27.3}, "BEEF-vdW against rev-vdW-DF2": {"on_each_member's_sign": {"agree": 3, "disagree": 0}, "on_each_pair's_order": {"agree": 2, "disagree": 0, "too_close_to_tell": 1}, "mean_difference": 0.357, "mean_absolute_difference_as_percent_of_the_mean_size": 26.7, "mean_absolute_difference_in_changes_between_members_as_percent_of_their_mean_size": 30.3}}}, {"quantity": "the change of work function, in eV", "methods_and_checks": ["Plane-wave PAW DFT in VASP 6.6.1, at 0 K with no vibrations. rev-vdW-DF2 relaxed the structures, and r²SCAN+rVV10, optB88-vdW and BEEF-vdW are single points on those. These calculations missed our marks against measured monolayers, as their changes of work function are off by 69 to 87%, mostly too negative, and their energies are unchecked. A second, harder search of 55 random layers found a packing over 0.1 eV lower for 3 of them, by up to 0.3 eV (16%). It moved their changes of work function, which depend strongly on the packing, by about 0.14 eV (12%) on average, and by up to 1.6 eV."], "members": [{"member": "R–COOH → RCOO* + ½ H₂", "rev-vdW-DF2": 0.24, "r²SCAN+rVV10": 0.16, "optB88-vdW": 0.28, "BEEF-vdW": 0.42}, {"member": "R–PO(OH)₂ → RPO₃H* + ½ H₂", "rev-vdW-DF2": 0.24, "r²SCAN+rVV10": 0.15, "optB88-vdW": 0.31, "BEEF-vdW": 0.43}, {"member": "R–SH → RS* + ½ H₂", "rev-vdW-DF2": 0.24, "r²SCAN+rVV10": 0.17, "optB88-vdW": 0.32, "BEEF-vdW": 0.43}], "agreement": {"margin": 0.3, "all methods": {"on_each_member's_sign": {"agree": 0, "disagree": 0, "too_close_to_tell": 3}, "on_each_pair's_order": {"agree": 0, "disagree": 0, "too_close_to_tell": 3}}, "r²SCAN+rVV10 against rev-vdW-DF2": {"on_each_member's_sign": {"agree": 0, "disagree": 0, "too_close_to_tell": 3}, "on_each_pair's_order": {"agree": 0, "disagree": 0, "too_close_to_tell": 3}, "mean_difference": -0.08, "mean_absolute_difference_as_percent_of_the_mean_size": null, "mean_absolute_difference_in_changes_between_members_as_percent_of_their_mean_size": null}, "optB88-vdW against rev-vdW-DF2": {"on_each_member's_sign": {"agree": 0, "disagree": 0, "too_close_to_tell": 3}, "on_each_pair's_order": {"agree": 0, "disagree": 0, "too_close_to_tell": 3}, "mean_difference": 0.0633, "mean_absolute_difference_as_percent_of_the_mean_size": null, "mean_absolute_difference_in_changes_between_members_as_percent_of_their_mean_size": null}, "BEEF-vdW against rev-vdW-DF2": {"on_each_member's_sign": {"agree": 0, "disagree": 0, "too_close_to_tell": 3}, "on_each_pair's_order": {"agree": 0, "disagree": 0, "too_close_to_tell": 3}, "mean_difference": 0.187, "mean_absolute_difference_as_percent_of_the_mean_size": null, "mean_absolute_difference_in_changes_between_members_as_percent_of_their_mean_size": null}}}]}